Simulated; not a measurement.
{"material": "F-43m ZnS(110) on Fd-3m Lu₂Sn₂O₇(110)", "family": "junctions of semiconductors and insulators", "design": {"substrate": "Lu2Sn2O7", "film": "ZnS", "fit": 1}, "method": "One abrupt interface between two stoichiometric slabs in vacuum, at 0 K, with the film strained to the substrate. Indices are on the axes of each space group's standard setting. Each crystal was relaxed beforehand in r²SCAN+rVV10 in VASP. The learned potential PET-MAD ranked its faces and endings, and with D3 chose the arrangement, and but for magnetic metals and some other magnets set the film's thinning and inner displacements and each slab's far face, which DFT holds as they are. r²SCAN+rVV10 in our DFT code (PAW, 480 eV, dipole correction) relaxed up to 6 Å on each side of the interface, and the same atoms of each slab alone, for up to three pairs of endings. The values are those of the pair with the highest work of separation less the cost of its two cuts, which is the potential's less what the bare slabs gain in DFT. Band edges are those of the unstrained bulk crystals in HSE06, plus any spin–orbit shift from r²SCAN in VASP, lined up by the atoms' potentials in each slab's middle, and followed to the interface along any field there.", "check_against_measurements": {"summary": "The valence offsets were compared with published measurements on 103 pairs, whatever face was measured, and the conduction offsets on 40, many of them derived from measured gaps. They were 0.91 and 0.93 eV off (root mean square). Half of the valence offsets were within 0.38 eV, but 19 missed by over 1 eV, and the worst by 3.9 eV. Sorted afterwards, those with a face that is said to be made neutral by a partly filled plane, or with a warning of a field, did no better than predicting no change, and those with a gap of over 6 eV were about 1.2 eV off. The work and the dipole are unchecked. About a fifth of the library was added after this comparison: most of its magnets, ordered alloys and semimetals, every crystal of over 24 atoms, and those with Pr, Nd or a noble gas.", "properties": {"valence offset": {"bar": "missed, with a mean error in a change of 0.92 eV, against a bar of 0.35 and 1.76 for predicting no change", "least_change_taken_as_resolved": "0.95 eV"}, "conduction offset": {"bar": "missed, with a mean error in a change of 0.70 eV, against a bar of 0.35 and 1.42 for predicting no change", "least_change_taken_as_resolved": "0.95 eV"}}}, "known_limit": "Where our DFT code holds a lanthanide's 4f shell in the core, it uses pslibrary's PAW files with an added f projector. That projector was set by agreement with VASP, so a repeat in VASP isn't wholly independent. Our DFT code often warns that a k-mesh, which is shifted off Γ, lacks the crystal's symmetry. For 107 bulk crystals with that warning, the HSE06 gaps were within 0.1 eV of VASP's. Its effect on the slabs is untested.", "warnings": ["The 4f electrons of Lu are held in the core, as for a trivalent atom, by pslibrary's PAW files with an added f projector that was set by agreement with VASP.", "Nothing tests how far the two crystals would react in time, or whether this interface could be grown. Other faces, endings or oxygen contents can give very different values."], "caution": "Some of these results are doubtful; see the notes after them.", "substrate": {"formula": "Lu2Sn2O7", "space_group": "Fd-3m", "lattice_lengths_A": [10.24, 10.24, 10.24], "face": "(110)", "cells_in_the_ending": 1, "outer_planes_before_relaxing": "LuSnO₂, O₂ at 0.5 Å, Lu₂Sn₂O₆ at 2.0 Å (the cut goes through a plane of Lu₂Sn₂O₄, and leaves it partly filled, with LuSnO₂)", "on_the_relaxed_bare_face": "each element's outermost atom lies at a depth of 0.0 Å for O, 0.1 Å for Sn and 0.3 Å for Lu", "hse06_gap_eV": 4.45, "r2scan_rvv10_gap_without_spin_orbit_coupling_eV": 3.46, "spin_orbit_coupling_included": true, "bare_ionisation_energy_eV": 7.24, "bare_electron_affinity_eV": 2.78}, "film": {"formula": "ZnS", "space_group": "F-43m", "lattice_lengths_A": [5.37, 5.37, 5.37], "face": "(110)", "cells_in_the_ending": 1, "outer_planes_before_relaxing": "ZnS, ZnS at 1.9 Å", "on_the_relaxed_bare_face": "each element's outermost atom lies at a depth of 0.0 Å for S and 0.6 Å for Zn", "note": "The lattice lengths are the unstrained crystal's, and the bare levels the strained film's.", "hse06_gap_eV": 3.4, "r2scan_rvv10_gap_without_spin_orbit_coupling_eV": 2.7, "spin_orbit_coupling_included": true, "bare_ionisation_energy_eV": 6.77, "bare_electron_affinity_eV": 3.36}, "fit": "4 cells of ZnS(110) on 1 of Lu₂Sn₂O₇(110), with [1-10] along [1-10], in 74.1 Å² and 190 atoms; the film is strained by −4.7% and −4.7% in the plane and +4.0% along its normal", "values": {"valence_offset_eV": 1.57, "conduction_offset_eV": 0.52, "work_of_separation_J_per_m2": 0.9, "shortest_distance_across_A": 2.0, "interface_dipole_eV": 1.1, "alignment": "staggered (type II), with the lower conduction edge in Lu₂Sn₂O₇ and the higher valence edge in ZnS"}, "standard_errors": {}, "definitions": {"valence_offset_eV": "The film's valence edge less the substrate's.", "conduction_offset_eV": "The film's conduction edge less the substrate's.", "work_of_separation_J_per_m2": "The energy to part the interface into two relaxed slabs, with the film still strained.", "shortest_distance_across_A": "The shortest distance between an atom of the substrate and one of the film.", "interface_dipole_eV": "How far joining raises the film's levels against the substrate's, from where a common vacuum level puts them."}, "search": ["the learned potential PET-MAD, with D3's dispersion, relaxed 32 placings, and has a work of separation of 0.89 J/m² for this one", "Lu₂Sn₂O₇ ends, before relaxing and in one cell of its face, in LuSnO₂, O₂ at 0.5 Å, Lu₂Sn₂O₆ at 2.0 Å (the cut goes through a plane of Lu₂Sn₂O₄, and leaves it partly filled, with LuSnO₂)", "ZnS ends, before relaxing and in one cell of its face, in ZnS, ZnS at 1.9 Å"], "other_endings": [], "bonding": "shortest distance across 2.00 Å (Zn–O, the film's atom first); contacts within 1.17 times their covalent radii and 0.7 Å of both atoms' shortest: Zn–O 2.7 per nm² at 2.00 Å, S–Sn 1.3 per nm² at 2.56 Å, S–Lu 1.3 per nm² at 2.65 Å", "structure": {"cell_A": [[7.241, 0.0, 0.0], [0.0, 10.24, 0.0], [0.0, 0.0, 51.84]], "symbols": "O O Lu Sn O O Lu Lu Sn Sn O O O O O O O O O O Lu Lu Sn Sn O O O O Lu Lu Sn Sn O O O O O O O O O O Lu Lu Sn Sn O O O O Lu Lu Sn Sn O O O O O O O O O O Lu Lu Sn Sn O O O O Lu Lu Sn Sn O O O O O O O O O O Lu Lu Sn Sn O O O O Lu Lu Sn Sn O O O O O O O O Lu Sn O O Zn S Zn S Zn S Zn S Zn S Zn S Zn S Zn S Zn S Zn S Zn S Zn S Zn S Zn S Zn S Zn S Zn S Zn S Zn S Zn S Zn S Zn S Zn S Zn S Zn S Zn S Zn S Zn S Zn S Zn S Zn S Zn S Zn S Zn S Zn S Zn S Zn S Zn S Zn S Zn S", "substrate_atoms": 110, "positions_from_the_learned_potential_A": [[5.52, 7.59, 6.74], [1.72, 7.59, 6.74], [3.62, 8.93, 7.05], [7.24, 8.69, 6.93], [1.47, 10.15, 7.07], [5.76, 10.15, 7.07], [1.82, 6.45, 8.75], [5.42, 6.45, 8.74], [1.73, 1.21, 8.6], [5.51, 1.21, 8.6], [3.62, 7.94, 8.84], [7.24, 5.31, 8.8], [7.24, 2.2, 8.53], [3.62, 0.84, 8.08], [7.24, 8.06, 8.81], [3.62, 5.1, 8.59], [1.66, 0.01, 10.23], [2.06, 2.61, 10.05], [5.17, 2.61, 10.05], [5.58, 0.01, 10.23], [7.24, 3.9, 10.36], [3.62, 8.85, 10.74], [0.0, 9.01, 10.55], [3.62, 3.92, 10.28], [5.68, 7.73, 10.86], [5.18, 5.11, 10.79], [2.05, 5.11, 10.79], [1.56, 7.73, 10.86], [5.41, 1.36, 12.3], [1.83, 1.36, 12.3], [5.45, 6.37, 12.35], [1.79, 6.37, 12.35], [7.24, 2.58, 12.28], [3.62, 0.04, 12.38], [3.62, 7.31, 12.38], [7.24, 5.46, 12.36], [3.62, 2.96, 12.24], [0.0, 9.95, 12.32], [5.19, 5.12, 13.91], [5.67, 7.68, 13.91], [1.57, 7.68, 13.91], [2.05, 5.12, 13.91], [3.62, 8.96, 14.14], [0.0, 3.84, 14.14], [3.62, 3.84, 14.14], [0.0, 8.96, 14.14], [2.05, 2.56, 14.38], [1.57, 0.0, 14.38], [5.67, 10.24, 14.38], [5.19, 2.56, 14.38], [1.81, 6.4, 15.96], [5.43, 6.4, 15.96], [1.81, 1.28, 15.96], [5.43, 1.28, 15.96], [3.62, 7.68, 15.96], [0.0, 5.12, 15.96], [0.0, 2.22, 15.96], [3.62, 0.34, 15.96], [0.0, 8.02, 15.96], [3.62, 4.78, 15.96], [1.57, 0.0, 17.53], [2.05, 2.56, 17.53], [5.19, 2.56, 17.53], [5.67, 0.0, 17.53], [0.0, 3.84, 17.77], [3.62, 8.96, 17.77], [0.0, 8.96, 17.77], [3.62, 3.84, 17.77], [5.67, 7.68, 18.0], [5.19, 5.12, 18.0], [2.05, 5.12, 18.0], [1.57, 7.68, 18.0], [5.42, 1.34, 19.58], [1.83, 1.34, 19.58], [5.45, 6.38, 19.56], [1.79, 6.38, 19.56], [0.0, 2.57, 19.61], [3.62, 0.03, 19.53], [3.62, 7.31, 19.55], [7.24, 5.46, 19.57], [3.62, 2.96, 19.67], [7.24, 9.91, 19.61], [5.18, 5.12, 21.12], [5.69, 7.7, 21.09], [1.55, 7.7, 21.09], [2.06, 5.12, 21.12], [3.62, 8.84, 21.18], [0.0, 3.92, 21.5], [3.62, 3.91, 21.6], [0.0, 8.99, 21.42], [2.04, 2.62, 21.81], [1.68, 10.24, 21.65], [5.57, 0.0, 21.65], [5.2, 2.62, 21.81], [1.82, 6.43, 23.14], [5.42, 6.43, 23.14], [1.73, 1.23, 23.24], [5.51, 1.24, 23.24], [3.62, 7.91, 23.1], [7.24, 5.3, 23.1], [0.0, 2.2, 23.41], [3.62, 1.0, 23.85], [7.24, 8.04, 23.2], [3.62, 5.08, 23.3], [1.53, 10.05, 24.64], [5.72, 10.05, 24.63], [3.63, 9.09, 24.85], [0.0, 8.73, 25.09], [5.55, 7.49, 25.33], [1.69, 7.49, 25.33], [7.24, 8.56, 44.49], [1.81, 7.44, 45.1], [5.43, 1.28, 43.05], [7.24, 10.13, 42.9], [0.0, 8.92, 40.94], [5.43, 7.54, 41.0], [1.81, 6.38, 39.0], [0.0, 10.12, 39.0], [0.0, 8.94, 37.03], [1.81, 7.56, 37.03], [5.43, 1.26, 35.05], [0.0, 10.12, 35.05], [0.0, 8.94, 33.08], [5.43, 7.56, 33.08], [5.43, 1.27, 31.12], [0.0, 10.12, 31.1], [0.0, 8.71, 29.29], [5.43, 7.4, 29.04], [5.43, 1.0, 27.75], [7.23, 10.01, 27.33], [7.24, 3.44, 44.49], [1.81, 2.32, 45.1], [5.43, 6.4, 43.05], [7.24, 5.01, 42.9], [0.0, 3.8, 40.94], [5.43, 2.42, 41.0], [1.81, 1.26, 39.0], [0.0, 5.0, 39.0], [0.0, 3.82, 37.03], [1.81, 2.44, 37.03], [5.43, 6.38, 35.05], [0.0, 5.0, 35.05], [0.0, 3.82, 33.08], [5.43, 2.44, 33.08], [5.43, 6.36, 31.09], [7.24, 5.0, 31.11], [0.0, 4.04, 28.97], [5.44, 2.6, 29.24], [5.45, 6.22, 26.85], [7.24, 4.83, 26.88], [3.62, 8.56, 44.49], [5.43, 7.44, 45.1], [1.81, 1.28, 43.05], [3.62, 10.13, 42.9], [3.62, 8.92, 40.94], [1.81, 7.54, 41.0], [5.43, 6.38, 39.0], [3.62, 10.12, 39.0], [3.62, 8.94, 37.03], [5.43, 7.56, 37.03], [1.81, 1.26, 35.05], [3.62, 10.12, 35.05], [3.62, 8.94, 33.08], [1.81, 7.56, 33.08], [1.82, 1.27, 31.12], [3.62, 10.11, 31.1], [3.62, 8.73, 29.25], [1.81, 7.4, 29.04], [1.79, 1.0, 27.74], [3.61, 10.07, 27.32], [3.62, 3.44, 44.49], [5.43, 2.32, 45.1], [1.81, 6.4, 43.05], [3.62, 5.01, 42.9], [3.62, 3.8, 40.94], [1.81, 2.42, 41.0], [5.43, 1.26, 39.0], [3.62, 5.0, 39.0], [3.62, 3.82, 37.03], [5.43, 2.44, 37.03], [1.81, 6.38, 35.05], [3.62, 5.0, 35.05], [3.62, 3.82, 33.08], [1.81, 2.44, 33.08], [1.82, 6.36, 31.09], [3.62, 4.99, 31.1], [3.62, 4.04, 28.94], [1.81, 2.6, 29.24], [1.79, 6.22, 26.85], [3.62, 4.89, 26.87]], "relaxed_positions_A": [[5.52, 7.59, 6.74], [1.72, 7.59, 6.74], [3.62, 8.93, 7.05], [7.24, 8.69, 6.93], [1.47, 10.15, 7.07], [5.76, 10.15, 7.07], [1.82, 6.45, 8.75], [5.42, 6.45, 8.74], [1.73, 1.21, 8.6], [5.51, 1.21, 8.6], [3.62, 7.94, 8.84], [7.24, 5.31, 8.8], [7.24, 2.2, 8.53], [3.62, 0.84, 8.08], [7.24, 8.06, 8.81], [3.62, 5.1, 8.59], [1.66, 0.01, 10.23], [2.06, 2.61, 10.05], [5.17, 2.61, 10.05], [5.58, 0.01, 10.23], [7.24, 3.9, 10.36], [3.62, 8.85, 10.74], [0.0, 9.01, 10.55], [3.62, 3.92, 10.28], [5.68, 7.73, 10.86], [5.18, 5.11, 10.79], [2.05, 5.11, 10.79], [1.56, 7.73, 10.86], [5.41, 1.36, 12.3], [1.83, 1.36, 12.3], [5.45, 6.37, 12.35], [1.79, 6.37, 12.35], [7.24, 2.58, 12.28], [3.62, 0.04, 12.38], [3.62, 7.31, 12.38], [7.24, 5.46, 12.36], [3.62, 2.96, 12.24], [0.0, 9.95, 12.32], [5.19, 5.12, 13.91], [5.67, 7.68, 13.91], [1.57, 7.68, 13.91], [2.05, 5.12, 13.91], [3.62, 8.96, 14.14], [0.0, 3.84, 14.14], [3.62, 3.84, 14.14], [0.0, 8.96, 14.14], [2.05, 2.56, 14.38], [1.57, 0.0, 14.38], [5.67, 10.24, 14.38], [5.19, 2.56, 14.38], [1.81, 6.4, 15.96], [5.43, 6.4, 15.96], [1.81, 1.28, 15.96], [5.43, 1.28, 15.96], [3.62, 7.68, 15.96], [0.0, 5.12, 15.96], [0.0, 2.22, 15.96], [3.62, 0.34, 15.96], [0.0, 8.02, 15.96], [3.62, 4.78, 15.96], [1.57, 0.0, 17.53], [2.05, 2.56, 17.53], [5.19, 2.56, 17.53], [5.67, 0.0, 17.53], [0.0, 3.84, 17.77], [3.62, 8.96, 17.77], [0.0, 8.96, 17.77], [3.62, 3.84, 17.77], [5.67, 7.68, 18.0], [5.19, 5.12, 18.0], [2.05, 5.12, 18.0], [1.57, 7.68, 18.0], [5.41, 1.34, 19.56], [1.83, 1.34, 19.56], [5.45, 6.38, 19.55], [1.79, 6.38, 19.55], [0.0, 2.57, 19.59], [3.62, 0.04, 19.49], [3.62, 7.33, 19.53], [7.24, 5.45, 19.54], [3.62, 2.93, 19.65], [7.24, 9.94, 19.59], [5.19, 5.12, 21.1], [5.68, 7.71, 21.07], [1.56, 7.71, 21.07], [2.05, 5.12, 21.1], [3.62, 8.84, 21.14], [0.0, 3.92, 21.49], [3.62, 3.92, 21.58], [-0.0, 9.0, 21.38], [2.03, 2.64, 21.78], [1.69, 10.25, 21.59], [5.55, 0.01, 21.6], [5.21, 2.64, 21.78], [1.82, 6.46, 23.09], [5.42, 6.46, 23.09], [1.74, 1.23, 23.2], [5.5, 1.23, 23.2], [3.62, 7.93, 23.04], [7.24, 5.35, 23.0], [0.0, 2.18, 23.34], [3.62, 0.97, 23.8], [7.24, 8.05, 23.15], [3.62, 5.14, 23.24], [1.54, 10.03, 24.57], [5.7, 10.03, 24.57], [3.62, 9.09, 24.78], [0.0, 8.72, 25.05], [5.53, 7.48, 25.24], [1.71, 7.48, 25.24], [7.23, 8.54, 44.44], [1.8, 7.43, 45.05], [5.43, 1.27, 43.0], [7.24, 10.12, 42.84], [-0.0, 8.9, 40.89], [5.43, 7.52, 40.95], [1.81, 6.36, 38.95], [-0.0, 10.11, 38.95], [-0.0, 8.92, 36.97], [1.81, 7.55, 36.97], [5.43, 1.24, 35.0], [-0.0, 10.11, 35.0], [-0.0, 8.92, 33.02], [5.43, 7.55, 33.02], [5.43, 1.26, 31.06], [-0.0, 10.1, 31.04], [-0.0, 8.69, 29.23], [5.42, 7.38, 28.97], [5.43, 1.01, 27.64], [7.24, 10.0, 27.26], [7.23, 3.42, 44.44], [1.8, 2.31, 45.05], [5.43, 6.39, 43.0], [7.24, 5.0, 42.84], [-0.0, 3.78, 40.89], [5.43, 2.4, 40.95], [1.81, 1.24, 38.95], [-0.0, 4.99, 38.95], [-0.0, 3.8, 36.97], [1.81, 2.43, 36.97], [5.43, 6.36, 35.0], [-0.0, 4.99, 35.0], [-0.0, 3.8, 33.02], [5.43, 2.43, 33.02], [5.42, 6.35, 31.04], [7.24, 4.99, 31.04], [-0.0, 4.03, 28.91], [5.44, 2.58, 29.17], [5.44, 6.21, 26.78], [7.24, 4.82, 26.81], [3.61, 8.54, 44.44], [5.42, 7.43, 45.05], [1.81, 1.27, 43.0], [3.62, 10.12, 42.84], [3.62, 8.9, 40.89], [1.81, 7.52, 40.95], [5.43, 6.36, 38.95], [3.62, 10.11, 38.95], [3.62, 8.92, 36.97], [5.43, 7.55, 36.97], [1.81, 1.24, 35.0], [3.62, 10.11, 35.0], [3.62, 8.92, 33.02], [1.81, 7.55, 33.02], [1.81, 1.26, 31.06], [3.62, 10.09, 31.04], [3.62, 8.72, 29.19], [1.82, 7.38, 28.97], [1.81, 1.01, 27.64], [3.62, 10.05, 27.25], [3.61, 3.42, 44.44], [5.42, 2.31, 45.05], [1.81, 6.39, 43.0], [3.62, 5.0, 42.84], [3.62, 3.78, 40.89], [1.81, 2.4, 40.95], [5.43, 1.24, 38.95], [3.62, 4.99, 38.95], [3.62, 3.8, 36.97], [5.43, 2.43, 36.97], [1.81, 6.36, 35.0], [3.62, 4.99, 35.0], [3.62, 3.8, 33.02], [1.81, 2.43, 33.02], [1.82, 6.35, 31.04], [3.62, 4.97, 31.03], [3.62, 4.02, 28.89], [1.8, 2.58, 29.17], [1.8, 6.21, 26.78], [3.62, 4.86, 26.79]], "largest_force_eV_per_A": 0.049}, "notes_on_the_results": {"warnings": ["Lu₂Sn₂O₇'s bare levels, and so the dipole, are those of its partly filled plane, and may be far from a real surface's. So may the line-up, where the crystals hardly bond."]}, "run_times": ["structure search with the learned potential PET-MAD and D3 (190 atoms): 646 s on 16 vCPUs (AMD EPYC).", "r²SCAN+rVV10 potentials and edges of a bulk crystal in our DFT code (22 atoms): 13 s on 16 vCPUs (Intel Xeon).", "HSE06 band edges of a bulk crystal in our DFT code (22 atoms): 126 s on 60 vCPUs (AMD EPYC).", "r²SCAN+rVV10 potentials and edges of a bulk crystal in our DFT code (2 atoms): 4 s on 16 vCPUs (AMD EPYC).", "HSE06 band edges of a bulk crystal in our DFT code (2 atoms): 9 s on 16 vCPUs (Intel Xeon).", "r²SCAN+rVV10 relaxation of a slab in our DFT code, 3 runs (110 to 190 atoms): 212 to 5,733 s each on 16 vCPUs (AMD EPYC, Intel Xeon).", "r²SCAN+rVV10 single point of a slab in our DFT code, 2 runs (110 to 190 atoms): 126 to 2,031 s each on 16 vCPUs (AMD EPYC).", "r²SCAN+rVV10 relaxation of a slab in our DFT code (80 atoms): 45 s on 16 vCPUs (AMD EPYC).", "r²SCAN+rVV10 single point of a slab in our DFT code (80 atoms): 34 s on 16 vCPUs (AMD EPYC)."]}